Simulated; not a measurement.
{"subject": "Diffusion of the Cu interstitial along the (211) twin boundary of CuAl2 (θ phase)", "series": ["Interstitials diffusing along the (211) twin boundary of CuAl2 (θ phase), in which the moving element changes", "Diffusion of the Cu interstitial along grain boundaries of CuAl2 (θ phase), in which the boundary changes"], "method": "Plane-wave PAW r²SCAN, at a cutoff of 450 eV, with no spin–orbit coupling, zero-point energy, tunnelling or entropy. The periodic cell has 144 sites and one defect, 8.4 Å from its images. Its size is fixed, as are the atoms at its second boundary, 14.1 Å away. The perfect crystal's cell has 96 sites, and meshes that are about as dense. A learned potential proposed the defect's forms and the hops between them, some of several atoms at once, within about 4.5 Å of the boundary. An optimiser of ours then relaxed on r²SCAN's forces the forms that might be lowest, and the forms and saddles of the lowest routes, aiming at 0.03 eV/Å, on 5 k-points and with a Gaussian smearing of 0.25 eV. Those runs had no spin. Each relaxed hop was traced from end to end, in steps that move no atom by more than about 1 Å, so a short one may have no points but its ends and its top. No frequencies were calculated. Each energy is a single point on 27 k-points, with a search for lower electronic states, extrapolated from a smearing of 0.15 eV. There the program solves a few k-points and interpolates to the rest, and the search's trials take a coarser mesh. The other methods are such single points on r²SCAN's deciding structures, on 27 k-points, scaled to their own volume of CuAl2: PBEsol (360 eV, lengths × 1.0011) and RPBE (360 eV, lengths × 1.0199). Lengths, charges and moments are r²SCAN's. A route is a chain of hops that carries the defect on without end, at least partly along the named direction, and its migration barrier is its highest point over that defect's lowest form. Forms with Cu on the other element's site, beside an extra atom of that, were sought too, and a barrier counts from one if it's lowest. Hops to them weren't sought systematically, though any that turned up count, and that atom wasn't followed away. The clean boundary has the crystal's composition, and a strongly bound defect may mean that a real one doesn't. Each migration barrier counts from the lowest state in its own cell, so where the boundary binds the mover it can have a higher one than the crystal and still carry more.", "known_errors": "In random cases without a gap, a second search, twice as hard and on another potential, changed the easiest direction's value by 0.03 eV on average (2% of the mean value), and by over 0.1 eV in 4 of 32, and the other direction's by 0.02 eV on average (1% of the mean value), and by over 0.1 eV in 3 of 32. In tests, mostly of metals' grain boundaries, a new search in a cell of about twice the area changed the easiest direction's value by 0.15 eV on average (8% of the mean value), and by over 0.1 eV in 7 of 12, and the other direction's by 0.13 eV on average (6% of the mean value), and by over 0.1 eV in 3 of 11. One ordered boundary or interface at 0 K isn't a real one, which is more disordered and has many routes.", "lab_check": "Too few measurements could be compared to pass or fail our migration barriers in conducting compounds. The mean error of r²SCAN was 1.56 eV for 3 loosely measured activation energies of guests in films of TiN (205% of their size, with all of ours too high). Such measurements disagree widely, and a film may have open gaps between its grains.", "clean_boundary": {"method": "r²SCAN", "crystal": "θ phase", "disorientation_deg": 68.16, "energy_J_m2": 0.283, "excess_volume_A": -0.0, "work_of_separation_J_m2": 2.2, "roomiest_hole_radius_A": 2.11, "roomiest_hole_radius_in_the_bulk_A": 1.85, "repeat_in_coincidence_cells": 1, "found_by": "A search of 873 trials on interatomic potentials, ranked by the learned PET-MAD, varied the grains' slide, the boundary's number of atoms and its repeat, at the crystal's composition. r²SCAN relaxed the lowest candidates, and this is the lowest of those that ended soundly, or the simplest that ties with it."}, "in_the_perfect_crystal": [{"defect": "the Cu interstitial", "searched": {"PET-MAD": {"starts": 88, "forms": 2, "paths": 54}, "r²SCAN": {"forms": 2, "paths": 1}}, "forms": [{"form": "A", "atoms_between_sites": ["Cu"], "Cu_atom_farthest_off_a_site": {"neighbours_A": {"Al": [2.25, 2.27, 2.27, 2.5, 2.5], "Cu": [2.56, 2.56, 2.56, 2.57]}, "next_atom_beyond_those_A": 3.54, "Voronoi_volume_A3": 11.9, "from_the_nearest_Cu_site_A": 2.59, "Bader_charge_e": -2.01}, "host_atoms_well_off_their_sites": 1, "over_the_lowest_form_eV": {"r²SCAN": 0.0}}, {"form": "B", "atoms_between_sites": ["Al", "Al", "Cu", "Cu"], "Cu_atom_farthest_off_a_site": {"neighbours_A": {"Al": [2.26, 2.27, 2.29, 2.5, 2.58], "Cu": [2.49, 2.5, 2.54, 2.64]}, "next_atom_beyond_those_A": 3.76, "Voronoi_volume_A3": 12.2, "from_the_nearest_Cu_site_A": 2.44}, "host_atoms_well_off_their_sites": 2, "over_the_lowest_form_eV": {"r²SCAN": 1.67}}], "main_hops": [{"hop": 1, "between_forms": ["A", "A"], "atoms_that_move_A": [["Cu", 2.97]], "Cu_at_the_top": {"neighbours_A": {"Al": [2.22, 2.27, 2.32, 2.37, 2.8], "Cu": [2.56, 2.72]}, "next_atom_beyond_those_A": 2.92, "Voronoi_volume_A3": 13.4}, "top_over_its_two_ends_eV": {"r²SCAN": [0.74, 0.74]}, "top_over_the_lowest_form_eV": {"r²SCAN": 0.74}}], "lowest_route_in_any_direction": {"hops_in_a_repeat": 2, "repeat_A": 4.8, "highest_hop": 1, "migration_barrier_eV": {"r²SCAN": 0.74, "PBEsol": 0.68, "RPBE": 0.6}}}], "at_the_boundary": [{"defect": "the Cu interstitial", "searched": {"PET-MAD": {"starts": 360, "forms": 29, "paths": 1147}, "r²SCAN": {"forms": 12, "paths": 7, "further_tops_looked_at": 18}}, "forms": [{"form": "A", "atoms_between_sites": ["Cu"], "Cu_atom_farthest_off_a_site": {"height_A": 0.37, "neighbours_A": {"Al": [2.31, 2.33, 2.38, 2.4, 2.48, 2.52, 2.58], "Cu": [2.52, 2.96]}, "next_atom_beyond_those_A": 3.52, "Voronoi_volume_A3": 12.3, "from_the_nearest_Cu_site_A": 2.47}, "host_atoms_well_off_their_sites": 1, "over_the_lowest_form_eV": {"r²SCAN": 0.0}}, {"form": "B", "atoms_between_sites": ["Cu"], "Cu_atom_farthest_off_a_site": {"height_A": 1.63, "neighbours_A": {"Al": [2.32, 2.32, 2.33, 2.38, 2.64, 2.65], "Cu": [2.44, 2.57, 2.79]}, "next_atom_beyond_those_A": 3.01, "Voronoi_volume_A3": 12.2, "from_the_nearest_Cu_site_A": 2.47}, "host_atoms_well_off_their_sites": 1, "over_the_lowest_form_eV": {"r²SCAN": 0.22}}, {"form": "C", "atoms_between_sites": ["Cu"], "Cu_atom_farthest_off_a_site": {"height_A": 0.16, "neighbours_A": {"Al": [2.35, 2.37, 2.41, 2.41], "Cu": [2.41]}, "next_atom_beyond_those_A": 2.7, "Voronoi_volume_A3": 12.8, "from_the_nearest_Cu_site_A": 2.23}, "host_atoms_well_off_their_sites": 1, "over_the_lowest_form_eV": {"r²SCAN": 0.22}}, {"form": "D", "atoms_between_sites": ["Al", "Al", "Cu"], "Cu_atom_farthest_off_a_site": {"height_A": 1.7, "neighbours_A": {"Al": [2.33, 2.39, 2.42, 2.51, 2.63, 2.79, 2.88], "Cu": [2.6, 2.69, 2.77, 2.87]}, "next_atom_beyond_those_A": 3.61, "Voronoi_volume_A3": 13.1, "from_the_nearest_Cu_site_A": 2.69}, "host_atoms_well_off_their_sites": 1, "over_the_lowest_form_eV": {"r²SCAN": 0.37}}, {"form": "E", "atoms_between_sites": ["Al", "Cu"], "Cu_atom_farthest_off_a_site": {"height_A": 2.05, "neighbours_A": {"Al": [2.29, 2.3, 2.3, 2.46, 2.64], "Cu": [2.45, 2.46, 2.5, 2.55]}, "next_atom_beyond_those_A": 3.59, "Voronoi_volume_A3": 11.6, "from_the_nearest_Cu_site_A": 2.34}, "host_atoms_well_off_their_sites": 1, "over_the_lowest_form_eV": {"r²SCAN": 0.47}}, {"form": "F", "atoms_between_sites": ["Al", "Cu"], "Cu_atom_farthest_off_a_site": {"height_A": 2.16, "neighbours_A": {"Al": [2.32, 2.35, 2.36, 2.45, 2.57], "Cu": [2.46, 2.47, 2.47, 2.53]}, "next_atom_beyond_those_A": 3.38, "Voronoi_volume_A3": 11.7, "from_the_nearest_Cu_site_A": 2.39}, "host_atoms_well_off_their_sites": 2, "over_the_lowest_form_eV": {"r²SCAN": 0.65}}, {"form": "G", "atoms_between_sites": ["Cu"], "Cu_atom_farthest_off_a_site": {"height_A": 2.52, "neighbours_A": {"Al": [2.29, 2.29, 2.3, 2.49, 2.5], "Cu": [2.5, 2.59, 2.63, 2.71]}, "next_atom_beyond_those_A": 3.25, "Voronoi_volume_A3": 12.5, "from_the_nearest_Cu_site_A": 2.5}, "host_atoms_well_off_their_sites": 1, "over_the_lowest_form_eV": {"r²SCAN": 0.69}}, {"form": "H", "atoms_between_sites": ["Cu"], "Cu_atom_farthest_off_a_site": {"height_A": 2.01, "neighbours_A": {"Al": [2.28, 2.29, 2.29, 2.38, 2.56], "Cu": [2.48, 2.52, 2.57, 2.62]}, "next_atom_beyond_those_A": 3.09, "Voronoi_volume_A3": 11.6, "from_the_nearest_Cu_site_A": 2.49}, "host_atoms_well_off_their_sites": 1, "over_the_lowest_form_eV": {"r²SCAN": 0.88}}], "main_hops": [{"hop": 1, "between_forms": ["A", "B"], "atoms_that_move_A": [["Cu", 3.06]], "Cu_at_the_top": {"height_A": 1.19, "neighbours_A": {"Al": [2.29, 2.3, 2.37, 2.48, 2.48, 2.53], "Cu": [2.57]}, "next_atom_beyond_those_A": 3.0, "Voronoi_volume_A3": 13.2}, "top_over_its_two_ends_eV": {"r²SCAN": [0.76, 0.54]}, "top_over_the_lowest_form_eV": {"r²SCAN": 0.76}}, {"hop": 2, "between_forms": ["A", "B"], "atoms_that_move_A": [["Cu", 3.25], ["Al", 0.92]], "Cu_at_the_top": {"height_A": 0.58, "neighbours_A": {"Al": [2.27, 2.3, 2.38, 2.56, 2.73, 2.83], "Cu": [2.48, 2.6, 2.74]}, "next_atom_beyond_those_A": 3.28, "Voronoi_volume_A3": 13.0}, "top_over_its_two_ends_eV": {"r²SCAN": [1.25, 1.03]}, "top_over_the_lowest_form_eV": {"r²SCAN": 1.25}}], "lowest_route_along_[01-1]": {"hops_in_a_repeat": 2, "repeat_A": {"[01-1]": 0.84, "normal to [01-1]": 4.8}, "highest_hop": 2, "migration_barrier_eV": {"r²SCAN": 1.25, "PBEsol": 1.19, "RPBE": 0.98}}, "lowest_route_along_the_normal_to_[01-1]": {"hops_in_a_repeat": 2, "repeat_A": {"[01-1]": 0.84, "normal to [01-1]": 4.8}, "highest_hop": 2, "migration_barrier_eV": {"r²SCAN": 1.25, "PBEsol": 1.19, "RPBE": 0.98}}}], "result": {"in the perfect crystal": {"migration_barrier_eV": {"r²SCAN": 0.74, "PBEsol": 0.68, "RPBE": 0.6}}, "along [01-1]": {"migration_barrier_eV": {"r²SCAN": 1.25, "PBEsol": 1.19, "RPBE": 0.98}}, "along the normal to [01-1]": {"migration_barrier_eV": {"r²SCAN": 1.25, "PBEsol": 1.19, "RPBE": 0.98}}, "segregation_energy_eV_negative_if_bound": {"r²SCAN": -0.82, "PBEsol": -0.78, "RPBE": -0.68}, "easiest_top_over_the_lowest_state_in_the_perfect_crystal_eV": {"r²SCAN": 0.43, "PBEsol": 0.41, "RPBE": 0.31}, "easiest_direction_less_the_perfect_crystal_eV": {"r²SCAN": 0.5, "PBEsol": 0.51, "RPBE": 0.38}, "agreement": "The methods agree on the sign. In r²SCAN, PBEsol and RPBE the migration barrier is higher along the boundary. They span 0.13 eV, or 25% of the largest.", "with_the_segregation_energy_counted": {"about": "That difference plus the segregation energy is the change in the activation energy of the flux that this defect carries, while it's dilute and in equilibrium with the perfect crystal. A strongly bound one soon fills its sites, and then gains less. Another defect may carry more.", "easiest_direction_less_the_perfect_crystal_eV": {"r²SCAN": -0.31, "PBEsol": -0.27, "RPBE": -0.29}, "agreement": "The methods agree on the sign. In r²SCAN, PBEsol and RPBE that flux has a lower activation energy along the boundary. They span 0.04 eV, or 13% of the largest."}, "log10_rates": {"about": "The common logarithm of (kT/h) exp(−E/kT), per second, with that migration barrier as E. The prefactor is assumed, and entropies and correlation are left out, so it may be off by a few powers of ten. It's for a defect that is already there.", "at_100_C": {"easiest direction": {"r²SCAN": -4.0, "PBEsol": -3.2, "RPBE": -0.3, "spread": 3.7}, "perfect crystal": {"r²SCAN": 2.9, "PBEsol": 3.7, "RPBE": 4.8, "spread": 1.9}}, "at_400_C": {"easiest direction": {"r²SCAN": 3.8, "PBEsol": 4.2, "RPBE": 5.8, "spread": 2.0}, "perfect crystal": {"r²SCAN": 7.6, "PBEsol": 8.1, "RPBE": 8.7, "spread": 1.1}}}}, "structures": {"of": "the Cu interstitial, at the boundary, relaxed in r²SCAN", "cell_A": [[6.8402, -4.8015, 0.0], [1.689, 9.603, 0.0], [0.0, 0.0, 28.1067]], "boundary_at_z_A": 14.05, "symbols": "Al Al Al Al Al Al Al Al Al Al Al Al Al Al Al Al Cu Cu Cu Cu Cu Cu Cu Cu Al Al Al Al Al Al Al Al Al Al Al Al Al Al Al Al Al Al Al Al Al Al Al Al Al Al Al Al Al Al Al Al Al Al Al Al Al Al Al Al Al Al Al Al Al Al Al Al Al Al Al Al Al Al Al Al Al Al Al Al Al Al Al Al Al Al Al Al Al Al Al Al Al Al Al Al Al Al Al Al Cu Cu Cu Cu Cu Cu Cu Cu Cu Cu Cu Cu Cu Cu Cu Cu Cu Cu Cu Cu Cu Cu Cu Cu Cu Cu Cu Cu Cu Cu Cu Cu Cu Cu Cu Cu Cu Cu Cu Cu Cu", "lowest_form_A": [[5.3, 4.05, 1.02], [6.82, 1.18, 1.32], [2.38, 4.43, 1.5], [3.8, 1.88, 1.7], [5.43, 0.67, 26.75], [0.71, 0.08, 27.03], [3.82, 3.08, 27.09], [7.02, 2.82, 27.39], [6.14, 8.85, 1.02], [7.67, 5.98, 1.32], [3.22, 9.23, 1.5], [4.64, 6.68, 1.7], [6.27, 5.47, 26.75], [1.55, 4.88, 27.03], [4.67, 7.88, 27.09], [7.87, 7.62, 27.39], [1.46, 2.08, 0.71], [7.63, 3.55, 1.82], [1.59, 2.34, 26.37], [3.09, 0.71, 27.65], [2.31, 6.88, 0.71], [8.48, 8.35, 1.82], [2.43, 7.14, 26.37], [3.93, 5.51, 27.65], [1.46, 2.06, 3.26], [3.85, 4.24, 3.67], [6.15, 2.62, 3.7], [8.48, 4.72, 4.0], [5.3, 0.23, 5.6], [7.65, 2.39, 5.91], [2.31, 0.76, 6.05], [4.66, 2.92, 6.32], [2.29, 3.17, 7.93], [3.8, 0.53, 8.27], [6.98, 3.71, 8.33], [0.81, 1.04, 8.69], [6.12, 1.35, 10.23], [0.81, 3.46, 10.54], [3.16, 1.85, 10.66], [5.52, 4.06, 10.95], [3.21, 4.42, 12.46], [7.84, 4.79, 13.0], [4.69, 1.72, 12.89], [1.43, 2.07, 13.38], [3.23, 0.77, 15.09], [1.33, 3.59, 15.68], [6.06, 0.38, 15.5], [5.01, 2.92, 15.97], [7.19, 2.71, 17.44], [4.68, 0.55, 17.76], [2.35, 2.14, 17.85], [0.05, 0.08, 18.11], [3.22, 4.55, 19.69], [0.87, 2.41, 20.04], [6.23, 4.03, 20.15], [3.88, 1.86, 20.45], [6.25, 1.64, 22.05], [4.74, 4.29, 22.38], [1.57, 1.1, 22.43], [7.73, 3.78, 22.78], [2.41, 3.5, 24.34], [7.73, 1.4, 24.62], [5.37, 3.0, 24.82], [3.06, 0.79, 25.1], [2.3, 6.86, 3.26], [4.7, 9.04, 3.67], [7.0, 7.42, 3.7], [9.32, 9.52, 3.99], [6.15, 5.04, 5.6], [8.49, 7.19, 5.92], [3.15, 5.56, 6.04], [5.5, 7.72, 6.34], [3.14, 7.99, 7.94], [4.66, 5.34, 8.25], [7.83, 8.52, 8.34], [1.65, 5.86, 8.65], [6.99, 6.17, 10.25], [1.65, 8.28, 10.54], [4.03, 6.66, 10.71], [6.3, 8.86, 11.01], [3.95, 9.04, 12.68], [8.62, 9.62, 12.92], [5.55, 6.55, 13.04], [2.38, 6.89, 13.27], [4.04, 5.55, 15.06], [2.57, 8.37, 15.41], [6.95, 5.11, 15.58], [5.52, 7.71, 15.76], [7.83, 7.5, 17.34], [5.5, 5.34, 17.78], [3.22, 6.94, 17.78], [0.87, 4.84, 18.12], [4.07, 9.36, 19.7], [1.74, 7.21, 20.02], [7.06, 8.83, 20.13], [4.71, 6.67, 20.43], [7.08, 6.45, 22.04], [5.59, 9.09, 22.37], [2.41, 5.9, 22.43], [8.58, 8.58, 22.78], [3.26, 8.3, 24.33], [8.58, 6.21, 24.62], [6.21, 7.8, 24.82], [3.91, 5.6, 25.1], [5.32, 0.3, 3.05], [3.8, 1.76, 4.23], [2.3, 3.22, 5.38], [8.49, 4.72, 6.54], [6.15, 1.38, 7.7], [4.64, 2.87, 8.85], [3.14, 4.33, 10.03], [0.82, 1.0, 11.26], [6.94, 2.53, 12.28], [5.49, 4.1, 13.59], [7.14, 2.69, 14.75], [0.8, 1.17, 15.92], [3.19, 4.42, 17.09], [4.72, 3.02, 18.38], [6.24, 1.55, 19.5], [0.04, 0.09, 20.66], [2.39, 3.42, 21.82], [3.9, 1.96, 22.98], [5.4, 0.52, 24.18], [7.75, 3.89, 25.32], [6.17, 5.1, 3.05], [4.65, 6.57, 4.23], [3.14, 8.03, 5.39], [9.34, 9.51, 6.54], [7.0, 6.19, 7.72], [5.48, 7.67, 8.88], [3.98, 9.12, 10.09], [1.61, 5.8, 11.19], [7.78, 7.34, 12.3], [6.27, 8.93, 13.6], [7.79, 7.42, 14.76], [1.72, 6.02, 15.92], [4.04, 9.31, 17.13], [5.54, 7.82, 18.31], [7.06, 6.36, 19.49], [0.89, 4.88, 20.65], [3.24, 8.22, 21.81], [4.75, 6.76, 22.98], [6.24, 5.32, 24.18], [8.59, 8.69, 25.32], [3.3, 3.16, 14.42]], "top_of_the_easiest_route_A": [[5.3, 4.05, 1.02], [6.82, 1.18, 1.32], [2.38, 4.43, 1.5], [3.8, 1.88, 1.7], [5.43, 0.67, 26.75], [0.71, 0.08, 27.03], [3.82, 3.08, 27.09], [7.02, 2.82, 27.39], [6.14, 8.85, 1.02], [7.67, 5.98, 1.32], [3.22, 9.23, 1.5], [4.64, 6.68, 1.7], [6.27, 5.47, 26.75], [1.55, 4.88, 27.03], [4.67, 7.88, 27.09], [7.87, 7.62, 27.39], [1.46, 2.08, 0.71], [7.63, 3.55, 1.82], [1.59, 2.34, 26.37], [3.09, 0.71, 27.65], [2.31, 6.88, 0.71], [8.48, 8.35, 1.82], [2.43, 7.14, 26.37], [3.93, 5.51, 27.65], [1.44, 2.03, 3.25], [3.85, 4.2, 3.66], [6.14, 2.6, 3.69], [8.47, 4.69, 4.0], [5.29, 0.18, 5.58], [7.63, 2.32, 5.91], [2.26, 0.72, 6.01], [4.64, 2.86, 6.31], [2.26, 3.08, 7.91], [3.78, 0.41, 8.14], [6.96, 3.63, 8.33], [0.76, 0.97, 8.69], [6.14, 1.26, 10.22], [0.68, 3.4, 10.49], [3.18, 1.62, 10.44], [5.39, 3.96, 10.96], [2.71, 3.08, 12.44], [7.44, 4.75, 12.76], [4.76, 1.51, 12.78], [0.98, 1.46, 13.7], [3.26, 0.87, 15.06], [1.91, 3.6, 15.28], [6.21, 0.54, 15.58], [4.76, 2.97, 15.83], [7.13, 2.82, 17.31], [4.73, 0.66, 17.78], [2.44, 2.31, 17.86], [0.07, 0.15, 18.12], [3.27, 4.65, 19.72], [0.92, 2.51, 20.05], [6.26, 4.12, 20.17], [3.93, 1.97, 20.44], [6.28, 1.71, 22.05], [4.76, 4.35, 22.38], [1.59, 1.17, 22.44], [7.76, 3.84, 22.78], [2.42, 3.52, 24.35], [7.74, 1.42, 24.62], [5.38, 3.03, 24.83], [3.08, 0.82, 25.09], [2.29, 6.84, 3.26], [4.69, 9.0, 3.66], [6.99, 7.4, 3.7], [9.32, 9.49, 3.99], [6.12, 4.99, 5.6], [8.47, 7.12, 5.92], [3.14, 5.51, 6.03], [5.48, 7.66, 6.33], [3.1, 7.89, 7.94], [4.61, 5.25, 8.27], [7.77, 8.44, 8.29], [1.63, 5.75, 8.7], [6.93, 6.09, 10.26], [1.6, 8.16, 10.53], [3.93, 6.55, 10.7], [6.3, 8.75, 10.98], [4.06, 9.06, 12.62], [8.8, 9.47, 13.09], [5.32, 6.56, 13.03], [2.25, 7.27, 13.24], [4.29, 5.7, 15.33], [2.54, 8.59, 15.48], [7.08, 5.35, 15.53], [5.65, 7.89, 15.84], [7.95, 7.69, 17.44], [5.6, 5.45, 17.78], [3.26, 7.08, 17.75], [0.95, 5.01, 18.08], [4.12, 9.45, 19.73], [1.79, 7.29, 20.0], [7.11, 8.94, 20.15], [4.76, 6.76, 20.45], [7.11, 6.51, 22.06], [5.6, 9.14, 22.38], [2.44, 5.97, 22.43], [8.6, 8.64, 22.78], [3.26, 8.33, 24.35], [8.59, 6.23, 24.62], [6.22, 7.83, 24.83], [3.92, 5.62, 25.1], [5.32, 0.28, 3.05], [3.79, 1.73, 4.22], [2.28, 3.18, 5.38], [8.46, 4.65, 6.55], [6.14, 1.31, 7.69], [4.62, 2.79, 8.82], [3.08, 4.18, 10.07], [0.77, 0.96, 11.28], [6.87, 2.44, 12.29], [5.18, 4.01, 13.55], [7.06, 2.94, 14.76], [0.92, 1.4, 16.11], [3.23, 4.59, 17.18], [4.78, 3.13, 18.35], [6.29, 1.67, 19.5], [0.08, 0.17, 20.65], [2.42, 3.5, 21.82], [3.93, 2.01, 22.98], [5.41, 0.56, 24.18], [7.76, 3.9, 25.32], [6.17, 5.08, 3.05], [4.64, 6.53, 4.23], [3.12, 7.98, 5.39], [9.32, 9.45, 6.54], [6.96, 6.11, 7.72], [5.44, 7.59, 8.88], [3.91, 9.02, 10.08], [1.63, 5.66, 11.3], [7.7, 7.25, 12.38], [6.29, 8.87, 13.62], [7.98, 7.74, 14.91], [1.82, 6.13, 15.74], [4.11, 9.43, 17.18], [5.6, 7.93, 18.36], [7.11, 6.46, 19.52], [0.92, 4.98, 20.66], [3.26, 8.3, 21.82], [4.77, 6.82, 22.99], [6.25, 5.36, 24.19], [8.6, 8.7, 25.32], [2.94, 5.09, 13.47]]}, "run_times": ["search for forms and paths on the learned potential PET-MAD (145 atoms): 8,689 s on 16 vCPUs (AMD EPYC).", "r²SCAN relaxations of forms, paths and saddles in the DFT code, 27 runs (97 to 145 atoms): 100 to 1,884 s each on 8 vCPUs (AMD EPYC, Intel Xeon).", "search for forms and paths on the learned potential PET-MAD, 12 runs (97 to 145 atoms): 2 to 1,369 s each on 8 vCPUs (AMD EPYC, Intel Xeon).", "r²SCAN single point, with a search for lower electronic states, in the DFT code, 10 runs (144 to 145 atoms): 28 to 37 s each on one H200.", "r²SCAN single point, with a search for lower electronic states, in the DFT code (145 atoms): 41 s on one H100.", "PBEsol stresses of the perfect crystal, for its lattice, in the DFT code (6 atoms): 51 s on 16 vCPUs (AMD EPYC).", "PBEsol single point, with a search for lower electronic states, in the DFT code, 3 runs (144 to 145 atoms): 15 to 25 s each on one H200.", "RPBE stresses of the perfect crystal, for its lattice, in the DFT code (6 atoms): 49 s on 16 vCPUs (AMD EPYC).", "RPBE single point, with a search for lower electronic states, in the DFT code, 3 runs (144 to 145 atoms): 18 to 21 s each on one H200.", "r²SCAN single point, with a search for lower electronic states, in the DFT code, 4 runs (96 to 97 atoms): 247 to 395 s each on 8 vCPUs (AMD EPYC).", "PBEsol single point, with a search for lower electronic states, in the DFT code, 3 runs (96 to 97 atoms): 120 to 153 s each on 8 vCPUs (AMD EPYC, Intel Xeon).", "RPBE single point, with a search for lower electronic states, in the DFT code, 3 runs (96 to 97 atoms): 129 to 206 s each on 8 vCPUs (AMD EPYC, Intel Xeon)."]}